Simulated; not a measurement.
{"material": "amorphous Si₅₇Al₄₃ oxynitride with 36% N", "family": "silicate, aluminate and oxynitride glasses", "design": {"Al": 43, "Mg": 0, "Sr": 0, "La": 0, "Y": 0, "Sc": 0, "Ta": 0, "Ti": 0, "nitrogen": 36}, "nominal_atomic_percent": {"Si": 22.68, "Al": 17.11, "O": 38.53, "N": 21.67}, "method": "One small cell of this glass, which a learned potential quenched from the melt. r²SCAN in the DFT code relaxed the atoms without spin, in a cell whose volume the potential had set, and HSE06 was run on the result. A gap lies between a cell's highest filled and lowest empty levels at Γ, so tail and defect states count. The formation energy is from the elements' crystals and O₂ and N₂ molecules, with no correction. The quench is many orders of magnitude faster than any real melt's, and the glass has no hydrogen or pores, so a deposited film may be denser or lighter. This composition may crystallise, unmix or lose nitrogen when it is really melted.", "check_against_measurements": "None of these values has been checked against measurements.", "atoms_in_the_cell": {"Al": 13, "N": 17, "O": 30, "Si": 18}, "shows_crystalline_order": false, "formation_energy_ev_per_atom": -2.234, "r2scan_gap_ev": 3.994, "hse06_gap_ev": 4.937, "relaxation": {"converged": true, "steps": 6, "energy_change_ev": -0.097, "largest_force_left_ev_per_angstrom": 0.022}, "structure_from_the_learned_potential": {"cubic_cell_side_angstrom": 9.786, "positions_angstrom": {"Al": [[7.746, 1.361, 9.151], [3.143, 5.06, 6.111], [4.179, 8.219, 6.675], [7.023, 6.108, 3.213], [1.679, 3.028, 8.556], [9.357, 5.796, 1.34], [4.333, 3.956, 3.739], [5.608, 2.822, 8.985], [1.881, 0.507, 6.388], [3.82, 0.425, 4.063], [2.413, 1.352, 1.816], [5.412, 0.332, 1.459], [9.582, 3.904, 3.28]], "N": [[3.809, 9.135, 8.291], [6.592, 1.746, 5.344], [7.499, 4.91, 7.154], [0.775, 1.673, 5.458], [5.91, 0.979, 9.541], [9.569, 6.651, 6.719], [9.583, 4.265, 5.112], [2.044, 9.611, 0.866], [6.727, 0.953, 2.554], [9.741, 3.314, 7.827], [4.94, 4.354, 5.874], [1.533, 7.816, 9.039], [3.379, 4.205, 2.193], [4.809, 2.088, 7.502], [0.991, 8.758, 6.556], [9.4, 0.105, 3.094], [2.8, 7.036, 2.078]], "O": [[1.815, 1.096, 8.106], [7.3, 5.925, 5.013], [2.131, 0.357, 3.543], [2.9, 5.217, 4.341], [3.462, 9.693, 5.783], [4.491, 8.59, 3.799], [8.091, 8.973, 5.588], [4.11, 1.158, 2.334], [2.668, 2.39, 0.331], [2.147, 3.685, 6.703], [6.027, 3.607, 3.436], [0.024, 7.532, 4.251], [8.289, 5.069, 2.54], [0.183, 7.533, 1.598], [4.796, 4.094, 9.716], [5.315, 6.863, 6.585], [5.109, 8.411, 1.288], [0.886, 5.12, 2.401], [4.055, 2.279, 4.686], [8.4, 2.513, 3.193], [1.014, 2.416, 2.768], [5.882, 9.446, 6.929], [2.186, 4.591, 9.36], [8.881, 5.261, 9.589], [8.813, 1.172, 0.682], [7.358, 3.124, 9.104], [5.306, 6.231, 2.958], [8.074, 0.84, 7.564], [2.728, 6.678, 6.799], [7.708, 7.651, 2.683]], "Si": [[5.123, 2.592, 5.939], [4.468, 7.588, 2.518], [6.782, 2.221, 3.683], [7.234, 0.394, 6.28], [1.75, 7.944, 0.991], [6.142, 5.535, 6.276], [8.356, 1.082, 2.207], [9.476, 8.113, 5.76], [3.317, 3.946, 0.554], [8.675, 5.404, 5.97], [2.295, 9.483, 8.981], [2.456, 5.483, 2.744], [5.027, 0.49, 8.13], [0.565, 3.204, 6.206], [8.427, 4.219, 8.443], [0.771, 1.164, 3.852], [1.283, 7.307, 7.425], [9.168, 8.229, 2.947]]}}, "structure_relaxed_by_dft": {"cubic_cell_side_angstrom": 9.786, "positions_angstrom": {"Al": [[7.75, 1.345, 9.144], [3.137, 5.068, 6.112], [4.194, 8.234, 6.67], [7.017, 6.139, 3.216], [1.685, 3.037, 8.574], [9.343, 5.81, 1.348], [4.336, 3.947, 3.73], [5.604, 2.796, 9.012], [1.879, 0.518, 6.405], [3.822, 0.42, 4.06], [2.444, 1.332, 1.798], [5.431, 0.297, 1.449], [9.561, 3.915, 3.292]], "N": [[3.812, 9.128, 8.297], [6.576, 1.728, 5.329], [7.495, 4.908, 7.166], [0.792, 1.683, 5.462], [5.92, 0.96, 9.541], [9.562, 6.66, 6.711], [9.571, 4.264, 5.122], [2.064, 9.598, 0.865], [6.744, 0.909, 2.55], [9.742, 3.338, 7.83], [4.941, 4.347, 5.851], [1.541, 7.815, 9.039], [3.379, 4.216, 2.186], [4.821, 2.073, 7.507], [0.988, 8.772, 6.572], [9.411, 0.122, 3.091], [2.802, 7.036, 2.085]], "O": [[1.81, 1.089, 8.125], [7.309, 5.925, 5.018], [2.141, 0.398, 3.514], [2.879, 5.206, 4.347], [3.454, 9.707, 5.779], [4.478, 8.579, 3.808], [8.099, 8.999, 5.561], [4.133, 1.14, 2.324], [2.657, 2.406, 0.336], [2.144, 3.687, 6.708], [6.016, 3.572, 3.395], [0.036, 7.558, 4.257], [8.272, 5.081, 2.548], [0.187, 7.539, 1.594], [4.795, 4.083, 9.716], [5.308, 6.857, 6.543], [5.098, 8.384, 1.289], [0.871, 5.12, 2.401], [4.049, 2.278, 4.68], [8.386, 2.513, 3.206], [0.993, 2.448, 2.786], [5.891, 9.424, 6.936], [2.208, 4.606, 9.343], [8.892, 5.257, 9.595], [8.827, 1.176, 0.677], [7.358, 3.115, 9.118], [5.302, 6.238, 2.979], [8.076, 0.864, 7.546], [2.702, 6.671, 6.796], [7.714, 7.673, 2.683]], "Si": [[5.112, 2.58, 5.941], [4.466, 7.589, 2.527], [6.767, 2.189, 3.666], [7.229, 0.389, 6.282], [1.764, 7.935, 0.99], [6.136, 5.523, 6.275], [8.364, 1.101, 2.198], [9.476, 8.124, 5.77], [3.32, 3.951, 0.545], [8.669, 5.408, 5.985], [2.296, 9.468, 8.979], [2.446, 5.48, 2.752], [5.037, 0.473, 8.131], [0.564, 3.208, 6.211], [8.415, 4.212, 8.458], [0.784, 1.187, 3.851], [1.273, 7.31, 7.427], [9.176, 8.245, 2.95]]}}, "run_times": ["a learned potential's quench at 7 K/ps in LAMMPS, 4 melts to a run, 4 runs (397 to 402 atoms): 5,010 to 5,038 s each on 4 vCPUs (AMD EPYC).", "a learned potential's quench of 6 small cells in LAMMPS (78 atoms): 215 s on 4 vCPUs (AMD EPYC).", "r²SCAN relaxation, 6 runs (78 to 83 atoms): 15 to 22 s each on 16 vCPUs (AMD EPYC, Intel Xeon).", "r²SCAN single point, 6 runs (78 to 83 atoms): 5 to 7 s each on 16 vCPUs (AMD EPYC, Intel Xeon).", "HSE06 single point, 6 runs (78 to 83 atoms): 11 to 36 s each on 16 vCPUs (AMD EPYC, Intel Xeon)."]}